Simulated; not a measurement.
{"material": "P2₁3 PdGa(100) on Fd-3m Si(100)", "family": "metals on semiconductors and insulators", "design": {"substrate": "Si", "film": "PdGa", "fit": 1}, "method": "One abrupt interface between two stoichiometric slabs in vacuum, at 0 K, with the film strained to the substrate. Indices are on the axes of each space group's standard setting. Each crystal was relaxed beforehand in r²SCAN+rVV10 in VASP. The learned potential PET-MAD ranked its faces and endings, and with D3 chose the arrangement, and but for magnetic metals and some other magnets set the film's thinning and inner displacements and each slab's far face, which DFT holds as they are. r²SCAN+rVV10 in our DFT code (PAW, 480 eV, dipole correction) relaxed up to 6 Å on each side of the interface, and the same atoms of each slab alone, for up to three pairs of endings. The values are those of the pair with the highest work of separation less the cost of its two cuts, which is the potential's less what the bare slabs gain in DFT. Band edges are those of the unstrained bulk crystals in HSE06, plus any spin–orbit shift from r²SCAN in VASP, lined up by the atoms' potentials in each slab's middle, and followed to the interface along any field there.", "check_against_measurements": {"summary": "The barriers were compared with published measurements on 249 pairs, whatever face was measured and with a pair's two barriers related by its measured gap, and were 0.45 eV off for electrons and 0.53 for holes (root mean square), with the largest misses on wide gaps. Their differences between two substrates under one metal beat predicting none, though for electrons only narrowly without the gaps of over 5 eV, but those between two metals on one substrate didn't: they were 0.44 eV off against 0.38, though 70% of those measured at 0.2 eV or more had the right sign. The works were compared with those of 62 pairs, mostly from liquid drops on ceramics or glass and then raised by 28% (the median by which the solid metals' calculated surface energies exceed their liquids' measured surface tensions), and were 0.76 J/m² too high on average, most of all on nitrides, SiC and diamond, and their differences were worse than predicting none (1.04 against 0.54 J/m²). The dipole is unchecked. Where two metals' barriers were calculated to differ by 0.65 eV or more, the measured difference was typically a third of that, so a ranking of metals is the calculation's, and may not hold in real contacts. The 25 electron barriers that were calculated at 0.6 eV or less, with 1.5 eV or more for holes, were 0.5 eV too low on average. About a fifth of the library was added after this comparison: most of its magnets, ordered alloys and semimetals, every crystal of over 24 atoms, and those with Pr, Nd or a noble gas. Eleven electron barriers with those metals, seven of them Cr's, were then 0.77 eV off, or 0.43 without Cr on BN, which was 2.2 eV too low. Three more were stopped unfinished.", "properties": {"electron barrier": {"bar": "missed, with an error in a change of substrate of 0.63 eV, against a bar of 0.40 and 1.31 for predicting no change", "least_change_taken_as_resolved": "0.65 eV"}, "hole barrier": {"bar": "missed, with an error in a change of substrate of 0.80 eV, against a bar of 0.40 and 1.71 for predicting no change", "least_change_taken_as_resolved": "0.8 eV"}}, "failed": {"a barrier's change between two metals on one substrate": "an error of 0.44 eV, against a bar of 0.40 and 0.38 for predicting no change", "work of separation": "an error in a change of 1.04 J/m², against a bar of 0.45 and 0.54 for predicting no change"}}, "known_limit": "Against measurements of liquid metals on crystals with a gap, this method's works of separation did worse than predicting no change. They are those of ideal, clean faces, and can be many times the measured ones, above all on diamond, SiC and nitrides. Our DFT code often warns that a k-mesh, which is shifted off Γ, lacks the crystal's symmetry. For 107 bulk crystals with that warning, the HSE06 gaps were within 0.1 eV of VASP's. Its effect on the slabs is untested. A slab of diamond, Si, Ge or a Si–Ge alloy has its far face, away from the interface, capped with hydrogen, which the counts of atoms include.", "warnings": ["Nothing tests whether the two crystals would react, or whether this interface could be grown. Other faces, endings or oxygen contents can give very different values."], "caution": "Some of these results are doubtful; see the notes after them.", "substrate": {"formula": "Si", "space_group": "Fd-3m", "lattice_lengths_A": [5.431, 5.431, 5.431], "face": "(100)", "cells_in_the_ending": 1, "outer_planes_before_relaxing": "Si, Si at 1.4 Å, Si at 2.7 Å", "hse06_gap_eV": 1.12, "r2scan_rvv10_gap_without_spin_orbit_coupling_eV": 0.72, "spin_orbit_coupling_included": false, "bare_ionisation_energy_eV": 5.38, "bare_electron_affinity_eV": 4.26}, "film": {"formula": "PdGa", "space_group": "P2_13", "lattice_lengths_A": [4.889, 4.889, 4.889], "face": "(100)", "cells_in_the_ending": 1, "outer_planes_before_relaxing": "PdGa, PdGa at 1.0 Å, PdGa at 2.5 Å", "note": "The lattice lengths are the unstrained crystal's, and the bare levels the strained film's.", "bare_work_function_eV": 4.53}, "fit": "5 cells of PdGa(100) on 8 of Si(100), with [02-1] along [001], in 118.0 Å² and 252 atoms; the film is strained by −0.7% and −0.7% in the plane and +0.8% along its normal", "values": {"electron_barrier_eV": 0.68, "hole_barrier_eV": 0.44, "work_of_separation_J_per_m2": 1.9, "shortest_distance_across_A": 2.34, "interface_dipole_eV": -0.41}, "standard_errors": {}, "definitions": {"electron_barrier_eV": "The substrate's conduction edge less the Fermi level.", "hole_barrier_eV": "The Fermi level less the substrate's valence edge.", "work_of_separation_J_per_m2": "The energy to part the interface into two relaxed slabs, with the film still strained.", "shortest_distance_across_A": "The shortest distance between an atom of the substrate and one of the film.", "interface_dipole_eV": "How far joining raises the film's levels against the substrate's, from where a common vacuum level puts them."}, "search": ["the learned potential PET-MAD, with D3's dispersion, relaxed 32 placings, and has a work of separation of 2.12 J/m² for this one", "Si ends, before relaxing and in one cell of its face, in Si, Si at 1.4 Å, Si at 2.7 Å", "PdGa ends, before relaxing and in one cell of its face, in PdGa, PdGa at 1.0 Å, PdGa at 2.5 Å", "PdGa is chiral, and the search may have laid it in either hand"], "other_endings": [], "bonding": "shortest distance across 2.34 Å (Pd–Si, the film's atom first); contacts within 1.17 times their covalent radii and 0.7 Å of both atoms' shortest: Pd–Si 11.0 per nm² at 2.34–2.86 Å, Ga–Si 5.9 per nm² at 2.36–2.70 Å", "structure": {"cell_A": [[7.681, 7.681, 0.0], [-7.681, 7.681, 0.0], [0.0, 0.0, 50.4]], "symbols": "Si Si Si Si Si Si Si Si Si Si Si Si Si Si Si Si Si H H Si Si Si Si Si Si Si Si Si Si Si Si Si Si Si Si Si H H Si Si Si Si Si Si Si Si Si Si Si Si Si Si Si Si Si H H Si Si Si Si Si Si Si Si Si Si Si Si Si Si Si Si Si H H Si Si Si Si Si Si Si Si Si Si Si Si Si Si Si Si Si H H Si Si Si Si Si Si Si Si Si Si Si Si Si Si Si Si Si H H Si Si Si Si Si Si Si Si Si Si Si Si Si Si Si Si Si H H Si Si Si Si Si Si Si Si Si Si Si Si Si Si Si Si Si H H Pd Ga Ga Pd Pd Ga Ga Pd Pd Ga Ga Pd Pd Ga Ga Pd Pd Ga Ga Pd Pd Ga Ga Pd Pd Ga Ga Pd Pd Ga Ga Pd Pd Ga Ga Pd Pd Ga Ga Pd Pd Ga Ga Pd Pd Ga Ga Pd Pd Ga Ga Pd Pd Ga Ga Pd Pd Ga Ga Pd Pd Ga Ga Pd Pd Ga Ga Pd Pd Ga Ga Pd Pd Ga Ga Pd Pd Ga Ga Pd Pd Ga Ga Pd Pd Ga Ga Pd Pd Ga Ga Pd Pd Ga Ga Pd Pd Ga Ga Pd", "substrate_atoms": 152, "positions_from_the_learned_potential_A": [[-1.92, 6.06, 8.97], [-3.84, 5.74, 10.26], [3.84, 11.5, 11.62], [-1.92, 3.84, 12.97], [-1.92, 5.76, 14.33], [-3.84, 5.76, 15.69], [3.84, 11.52, 17.04], [-1.92, 3.84, 18.4], [-1.92, 5.76, 19.76], [-3.84, 5.76, 21.12], [-3.84, 3.84, 22.48], [-1.92, 3.84, 23.83], [-1.92, 5.76, 25.19], [-3.83, 5.71, 26.53], [-3.83, 3.84, 27.96], [-1.89, 3.81, 29.34], [-2.11, 5.6, 30.86], [-1.93, 7.53, 8.75], [-1.92, 5.5, 7.6], [-1.92, 9.9, 8.97], [-3.84, 9.58, 10.26], [-3.84, 7.66, 11.62], [-1.92, 7.68, 12.97], [-1.92, 9.6, 14.33], [-3.84, 9.6, 15.69], [-3.84, 7.68, 17.04], [-1.92, 7.68, 18.4], [-1.92, 9.6, 19.76], [-3.84, 9.6, 21.12], [-3.84, 7.68, 22.48], [-1.92, 7.68, 23.83], [-1.92, 9.6, 25.19], [-3.83, 9.58, 26.55], [-3.82, 7.6, 27.88], [-2.05, 7.62, 29.47], [-2.91, 9.56, 30.61], [-1.93, 11.37, 8.75], [-1.92, 9.34, 7.6], [1.92, 2.22, 8.97], [-0.0, 1.9, 10.26], [0.0, 15.34, 11.62], [-5.76, 7.68, 12.97], [-5.76, 9.6, 14.33], [0.0, 1.92, 15.69], [0.0, 0.0, 17.04], [-5.76, 7.68, 18.4], [-5.76, 9.6, 19.76], [0.0, 1.92, 21.12], [-7.68, 7.68, 22.48], [-5.76, 7.68, 23.83], [-5.76, 9.6, 25.19], [-0.0, 2.0, 26.51], [-0.02, 0.04, 27.75], [-5.81, 7.69, 29.08], [-5.35, 9.64, 30.29], [1.91, 3.69, 8.75], [-5.76, 9.34, 7.6], [1.92, 6.06, 8.97], [-0.0, 5.74, 10.26], [0.0, 3.82, 11.62], [1.92, 3.84, 12.97], [1.92, 5.76, 14.33], [0.0, 5.76, 15.69], [0.0, 3.84, 17.04], [1.92, 3.84, 18.4], [1.92, 5.76, 19.76], [0.0, 5.76, 21.12], [0.0, 3.84, 22.48], [1.92, 3.84, 23.83], [1.92, 5.76, 25.19], [-0.01, 5.8, 26.59], [0.02, 3.89, 27.95], [2.03, 3.98, 29.19], [2.4, 5.82, 30.63], [1.91, 7.53, 8.75], [1.92, 5.5, 7.6], [1.92, 9.9, 8.97], [-0.0, 9.58, 10.26], [0.0, 7.66, 11.62], [1.92, 7.68, 12.97], [1.92, 9.6, 14.33], [0.0, 9.6, 15.69], [0.0, 7.68, 17.04], [1.92, 7.68, 18.4], [1.92, 9.6, 19.76], [0.0, 9.6, 21.12], [0.0, 7.68, 22.48], [1.92, 7.68, 23.83], [1.92, 9.6, 25.19], [-0.02, 9.5, 26.55], [-0.06, 7.66, 28.06], [1.93, 7.74, 29.38], [1.87, 9.69, 30.74], [1.91, 11.37, 8.75], [1.92, 9.34, 7.6], [-5.76, 6.06, 8.97], [-0.0, 13.42, 10.26], [0.0, 11.5, 11.62], [1.92, 11.52, 12.97], [1.92, 13.44, 14.33], [0.0, 13.44, 15.69], [-0.0, 11.52, 17.04], [1.92, 11.52, 18.4], [-5.76, 5.76, 19.76], [0.0, 13.44, 21.12], [0.0, 11.52, 22.48], [1.92, 11.52, 23.83], [1.92, 13.44, 25.19], [-0.01, 13.38, 26.55], [-0.04, 11.4, 27.89], [1.87, 11.5, 29.23], [1.26, 13.47, 30.33], [-5.77, 7.53, 8.75], [1.92, 13.18, 7.6], [5.76, 6.06, 8.97], [3.84, 5.74, 10.26], [-3.84, 11.5, 11.62], [-1.92, 11.52, 12.97], [5.76, 5.76, 14.33], [3.84, 5.76, 15.69], [-3.84, 11.52, 17.04], [-1.92, 11.52, 18.4], [-1.92, 13.44, 19.76], [3.84, 5.76, 21.12], [-3.84, 11.52, 22.48], [-1.92, 11.52, 23.83], [5.76, 5.76, 25.19], [3.85, 5.83, 26.53], [3.88, 3.89, 27.8], [-1.98, 11.42, 29.26], [-1.12, 13.38, 30.3], [5.75, 7.53, 8.75], [-1.92, 13.18, 7.6], [-1.92, 2.22, 8.97], [3.84, 9.58, 10.26], [3.84, 7.66, 11.62], [5.76, 7.68, 12.97], [5.76, 9.6, 14.33], [3.84, 9.6, 15.69], [3.84, 7.68, 17.04], [5.76, 7.68, 18.4], [-1.92, 1.92, 19.76], [3.84, 9.6, 21.12], [3.84, 7.68, 22.48], [5.76, 7.68, 23.83], [5.76, 9.6, 25.19], [3.85, 9.61, 26.57], [3.83, 7.71, 27.97], [5.85, 7.69, 29.22], [-1.68, 1.87, 30.67], [-1.93, 3.69, 8.75], [5.76, 9.34, 7.6], [-7.52, 7.53, 42.75], [0.07, 12.65, 42.8], [5.56, 6.68, 42.09], [-2.23, 11.79, 41.88], [0.37, 11.62, 40.38], [0.51, 14.26, 40.4], [-1.9, 10.89, 39.51], [-1.74, 13.46, 39.44], [-7.42, 7.47, 38.02], [0.13, 12.5, 37.96], [5.59, 6.63, 37.05], [-2.24, 11.76, 36.98], [0.38, 11.58, 35.57], [0.48, 14.2, 35.57], [-1.86, 10.89, 34.55], [-1.75, 13.41, 34.53], [-7.44, 7.46, 33.25], [0.11, 12.48, 32.95], [5.59, 6.86, 32.22], [-2.15, 11.71, 31.86], [-1.37, 4.46, 42.75], [-1.46, 1.9, 42.8], [4.02, 11.29, 42.09], [3.92, 8.72, 41.88], [6.51, 8.55, 40.38], [-1.03, 3.5, 40.4], [4.25, 7.82, 39.51], [4.4, 10.39, 39.44], [-1.27, 4.4, 38.02], [-1.41, 1.75, 37.96], [4.08, 11.26, 37.07], [3.91, 8.68, 37.01], [6.5, 8.5, 35.6], [-1.03, 3.49, 35.57], [4.22, 7.79, 34.56], [4.41, 10.38, 34.62], [-1.35, 4.42, 33.21], [-1.43, 1.75, 33.15], [-3.63, 3.75, 32.15], [3.91, 8.9, 32.03], [3.24, 5.99, 42.75], [3.14, 3.43, 42.8], [0.95, 5.14, 42.09], [0.84, 2.57, 41.88], [-4.24, 10.08, 40.38], [3.58, 5.04, 40.4], [1.18, 1.67, 39.51], [1.33, 4.24, 39.44], [3.33, 5.94, 38.02], [3.2, 3.29, 37.96], [1.01, 5.12, 37.04], [0.84, 2.56, 37.01], [-4.21, 10.07, 35.53], [3.58, 5.01, 35.44], [1.17, 1.68, 34.63], [1.32, 4.23, 34.48], [3.36, 5.96, 32.87], [3.15, 3.36, 32.92], [0.66, 5.02, 31.98], [0.72, 2.46, 32.07], [1.7, 10.6, 42.75], [1.61, 8.04, 42.8], [-0.59, 9.75, 42.09], [-0.69, 7.18, 41.88], [1.9, 7.01, 40.38], [2.04, 9.65, 40.4], [-0.36, 6.28, 39.51], [-0.21, 8.85, 39.44], [1.8, 10.55, 38.02], [1.67, 7.9, 37.96], [-0.54, 9.73, 37.05], [-0.68, 7.17, 37.01], [1.94, 6.96, 35.55], [2.04, 9.6, 35.53], [-0.33, 6.27, 34.63], [-0.19, 8.85, 34.52], [1.84, 10.59, 33.14], [1.69, 7.88, 33.02], [-0.36, 9.74, 31.98], [-0.74, 7.16, 32.2], [-2.91, 9.07, 42.75], [-3.0, 6.51, 42.8], [-5.19, 8.22, 42.09], [-5.3, 5.64, 41.88], [-2.71, 5.47, 40.38], [-2.56, 8.11, 40.4], [2.71, 12.43, 39.51], [-4.82, 7.31, 39.44], [-2.81, 9.01, 38.02], [-2.94, 6.36, 37.96], [-5.14, 8.23, 37.09], [-5.3, 5.63, 37.05], [-2.67, 5.48, 35.6], [-2.52, 8.15, 35.53], [2.73, 12.38, 34.72], [-4.82, 7.32, 34.7], [-2.76, 9.12, 33.01], [-2.96, 6.51, 33.17], [-5.18, 8.22, 32.34], [-5.28, 5.72, 32.36]], "relaxed_positions_A": [[-1.92, 6.06, 8.97], [-3.84, 5.74, 10.26], [3.84, 11.5, 11.62], [-1.92, 3.84, 12.97], [-1.92, 5.76, 14.33], [-3.84, 5.76, 15.69], [3.84, 11.52, 17.04], [-1.92, 3.84, 18.4], [-1.92, 5.76, 19.76], [-3.84, 5.76, 21.12], [-3.84, 3.84, 22.48], [-1.92, 3.84, 23.83], [-1.92, 5.76, 25.19], [-3.83, 5.72, 26.53], [-3.83, 3.84, 27.95], [-1.93, 3.83, 29.36], [-2.3, 5.61, 30.89], [-1.93, 7.53, 8.75], [-1.92, 5.5, 7.6], [-1.92, 9.9, 8.97], [-3.84, 9.58, 10.26], [-3.84, 7.66, 11.62], [-1.92, 7.68, 12.97], [-1.92, 9.6, 14.33], [-3.84, 9.6, 15.69], [-3.84, 7.68, 17.04], [-1.92, 7.68, 18.4], [-1.92, 9.6, 19.76], [-3.84, 9.6, 21.12], [-3.84, 7.68, 22.48], [-1.92, 7.68, 23.83], [-1.92, 9.6, 25.19], [-3.83, 9.58, 26.56], [-3.8, 7.6, 27.89], [-2.03, 7.63, 29.5], [-2.89, 9.58, 30.61], [-1.93, 11.37, 8.75], [-1.92, 9.34, 7.6], [1.92, 2.22, 8.97], [-0.0, 1.9, 10.26], [0.0, 15.34, 11.62], [-5.76, 7.68, 12.97], [-5.76, 9.6, 14.33], [0.0, 1.92, 15.69], [0.0, 0.0, 17.04], [-5.76, 7.68, 18.4], [-5.76, 9.6, 19.76], [0.0, 1.92, 21.12], [-7.68, 7.68, 22.48], [-5.76, 7.68, 23.83], [-5.76, 9.6, 25.19], [-0.0, 2.02, 26.52], [-0.02, 0.06, 27.73], [-5.81, 7.71, 29.06], [-5.3, 9.63, 30.29], [1.91, 3.69, 8.75], [-5.76, 9.34, 7.6], [1.92, 6.06, 8.97], [-0.0, 5.74, 10.26], [0.0, 3.82, 11.62], [1.92, 3.84, 12.97], [1.92, 5.76, 14.33], [0.0, 5.76, 15.69], [0.0, 3.84, 17.04], [1.92, 3.84, 18.4], [1.92, 5.76, 19.76], [0.0, 5.76, 21.12], [0.0, 3.84, 22.48], [1.92, 3.84, 23.83], [1.92, 5.76, 25.19], [-0.01, 5.8, 26.59], [0.0, 3.91, 27.98], [2.0, 4.01, 29.25], [2.38, 5.89, 30.68], [1.91, 7.53, 8.75], [1.92, 5.5, 7.6], [1.92, 9.9, 8.97], [-0.0, 9.58, 10.26], [0.0, 7.66, 11.62], [1.92, 7.68, 12.97], [1.92, 9.6, 14.33], [0.0, 9.6, 15.69], [0.0, 7.68, 17.04], [1.92, 7.68, 18.4], [1.92, 9.6, 19.76], [0.0, 9.6, 21.12], [0.0, 7.68, 22.48], [1.92, 7.68, 23.83], [1.92, 9.6, 25.19], [-0.02, 9.52, 26.56], [-0.06, 7.67, 28.06], [1.92, 7.78, 29.38], [1.85, 9.72, 30.75], [1.91, 11.37, 8.75], [1.92, 9.34, 7.6], [-5.76, 6.06, 8.97], [-0.0, 13.42, 10.26], [0.0, 11.5, 11.62], [1.92, 11.52, 12.97], [1.92, 13.44, 14.33], [0.0, 13.44, 15.69], [0.0, 11.52, 17.04], [1.92, 11.52, 18.4], [-5.76, 5.76, 19.76], [0.0, 13.44, 21.12], [0.0, 11.52, 22.48], [1.92, 11.52, 23.83], [1.92, 13.44, 25.19], [-0.01, 13.39, 26.54], [-0.04, 11.42, 27.9], [1.87, 11.52, 29.24], [1.26, 13.51, 30.32], [-5.77, 7.53, 8.75], [1.92, 13.18, 7.6], [5.76, 6.06, 8.97], [3.84, 5.74, 10.26], [-3.84, 11.5, 11.62], [-1.92, 11.52, 12.97], [5.76, 5.76, 14.33], [3.84, 5.76, 15.69], [-3.84, 11.52, 17.04], [-1.92, 11.52, 18.4], [-1.92, 13.44, 19.76], [3.84, 5.76, 21.12], [-3.84, 11.52, 22.48], [-1.92, 11.52, 23.83], [5.76, 5.76, 25.19], [3.84, 5.83, 26.54], [3.86, 3.9, 27.83], [-1.99, 11.45, 29.27], [-1.12, 13.42, 30.29], [5.75, 7.53, 8.75], [-1.92, 13.18, 7.6], [-1.92, 2.22, 8.97], [3.84, 9.58, 10.26], [3.84, 7.66, 11.62], [5.76, 7.68, 12.97], [5.76, 9.6, 14.33], [3.84, 9.6, 15.69], [3.84, 7.68, 17.04], [5.76, 7.68, 18.4], [-1.92, 1.92, 19.76], [3.84, 9.6, 21.12], [3.84, 7.68, 22.48], [5.76, 7.68, 23.83], [5.76, 9.6, 25.19], [3.85, 9.61, 26.57], [3.83, 7.72, 27.97], [5.85, 7.72, 29.21], [-1.69, 1.88, 30.65], [-1.93, 3.69, 8.75], [5.76, 9.34, 7.6], [-7.5, 7.51, 42.75], [0.08, 12.63, 42.81], [5.57, 6.66, 42.1], [-2.21, 11.77, 41.89], [0.38, 11.6, 40.39], [0.52, 14.23, 40.41], [-1.88, 10.87, 39.51], [-1.73, 13.44, 39.45], [-7.41, 7.45, 38.03], [0.14, 12.48, 37.97], [5.6, 6.62, 37.06], [-2.25, 11.75, 36.98], [0.4, 11.54, 35.57], [0.5, 14.17, 35.56], [-1.84, 10.85, 34.6], [-1.7, 13.36, 34.51], [-7.4, 7.42, 33.2], [0.2, 12.48, 32.93], [5.6, 6.85, 32.27], [-2.13, 11.71, 31.82], [-1.36, 4.44, 42.75], [-1.45, 1.88, 42.81], [4.04, 11.27, 42.1], [3.93, 8.69, 41.89], [6.52, 8.52, 40.39], [-1.01, 3.48, 40.41], [4.26, 7.8, 39.51], [4.41, 10.36, 39.45], [-1.26, 4.38, 38.03], [-1.39, 1.73, 37.97], [4.08, 11.23, 37.09], [3.9, 8.66, 37.01], [6.52, 8.47, 35.59], [-1.0, 3.47, 35.54], [4.24, 7.76, 34.59], [4.47, 10.34, 34.63], [-1.35, 4.44, 33.2], [-1.41, 1.71, 33.12], [-3.6, 3.66, 32.23], [3.88, 8.85, 31.96], [3.25, 5.97, 42.75], [3.16, 3.41, 42.81], [0.96, 5.12, 42.1], [0.86, 2.55, 41.89], [-4.23, 10.06, 40.39], [3.59, 5.02, 40.41], [1.19, 1.65, 39.51], [1.34, 4.22, 39.45], [3.35, 5.92, 38.03], [3.21, 3.27, 37.97], [1.02, 5.1, 37.07], [0.85, 2.55, 37.01], [-4.22, 10.03, 35.53], [3.6, 5.01, 35.45], [1.16, 1.66, 34.64], [1.35, 4.21, 34.49], [3.38, 5.94, 32.88], [3.23, 3.37, 33.01], [0.71, 4.98, 32.08], [0.74, 2.44, 32.05], [1.71, 10.58, 42.75], [1.62, 8.02, 42.81], [-0.57, 9.73, 42.1], [-0.68, 7.16, 41.89], [1.92, 6.99, 40.39], [2.06, 9.62, 40.41], [-0.35, 6.26, 39.51], [-0.19, 8.83, 39.45], [1.81, 10.52, 38.03], [1.68, 7.87, 37.97], [-0.52, 9.7, 37.07], [-0.69, 7.16, 37.02], [1.94, 6.92, 35.56], [2.07, 9.59, 35.53], [-0.32, 6.24, 34.65], [-0.15, 8.8, 34.5], [1.87, 10.58, 33.16], [1.74, 7.87, 33.08], [-0.35, 9.73, 32.05], [-0.74, 7.12, 32.09], [-2.9, 9.04, 42.75], [-2.99, 6.48, 42.81], [-5.18, 8.19, 42.1], [-5.29, 5.62, 41.89], [-2.69, 5.45, 40.39], [-2.55, 8.09, 40.41], [2.73, 12.4, 39.51], [-4.8, 7.29, 39.45], [-2.8, 8.99, 38.03], [-2.93, 6.34, 37.97], [-5.13, 8.2, 37.1], [-5.3, 5.61, 37.04], [-2.67, 5.43, 35.63], [-2.5, 8.15, 35.54], [2.76, 12.37, 34.7], [-4.79, 7.31, 34.69], [-2.72, 9.13, 33.04], [-2.88, 6.54, 33.27], [-5.12, 8.25, 32.38], [-5.14, 5.73, 32.27]], "largest_force_eV_per_A": 0.037}, "notes_on_the_results": {"warnings": ["Alone, the slab of Si has rearranged, moving an atom of Si by 1.3 Å. Its bare levels are that slab's, and the work is measured against it."]}, "run_times": ["structure search with the learned potential PET-MAD and D3 (252 atoms): 697 s on 16 vCPUs (AMD EPYC).", "r²SCAN+rVV10 potentials and edges of a bulk crystal in our DFT code (2 atoms): 5 s on 16 vCPUs (Intel Xeon).", "HSE06 band edges of a bulk crystal in our DFT code (2 atoms): 6 s on 16 vCPUs (Intel Xeon).", "r²SCAN+rVV10 relaxation of a slab in our DFT code, 3 runs (100 to 252 atoms): 208 to 671 s each on 16 vCPUs (AMD EPYC).", "r²SCAN+rVV10 single point of a slab in our DFT code (252 atoms): 476 s on 60 vCPUs (AMD EPYC).", "r²SCAN+rVV10 single point of a slab in our DFT code, 2 runs (100 to 152 atoms): 187 to 268 s each on 16 vCPUs (AMD EPYC, Intel Xeon)."]}